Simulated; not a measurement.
{"series": "Single impacts of H at 5 eV on amorphous Al₂O₃, along the normal, aimed at point 1 of an evenly scattered sequence", "what_changes": "the surface's ending or coverage, and with it the atoms at the aim", "about": "These values are gathered from the members' own records, and the series may have further members that aren't given here. A pair of members is compared in the methods that have both. The methods disagree on it if two put it in opposite orders, each by more than any stated margin, and it's otherwise too close to tell if one is within that margin. Signs are counted likewise. A percentage is null where the mean size is within the margin. Agreement between methods doesn't show that they're right.", "quantities": [{"quantity": "the share of its energy that the projectile takes away, in %", "methods_and_checks": ["Each value is from one trajectory of a neutral atom into a slab at rest, by Born–Oppenheimer dynamics in VASP in the functional that is named. It hasn't been checked against measurements. The periodic cells are small, which can change what leaves and the damage. Such cells were tested against much larger ones with Ar, on a learned potential. Where either cell lost an atom off its top, both lost as many in about 70%. The counts of broken bonds differed by 28% of their mean. Bonds are judged by distance."], "members": [{"member": "a rearranged form of amorphous Al₂O₃ with F", "note": "In r²SCAN: The H is reflected, and keeps 3.95 eV (79.1% of its energy). Nothing else leaves within 101 fs. No bond is left broken or new.", "r²SCAN": 79.1}, {"member": "bare amorphous Al₂O₃", "note": "In r²SCAN: The H is reflected, and keeps 3.72 eV (74.5% of its energy). Nothing else leaves within 86 fs. No bond is left broken or new.", "r²SCAN": 74.5}]}, {"quantity": "the projectile's greatest depth beneath the top layer of Al atoms, in Å", "methods_and_checks": ["Each value is from one trajectory of a neutral atom into a slab at rest, by Born–Oppenheimer dynamics in VASP in the functional that is named. It hasn't been checked against measurements. That layer's height is the one above which the slab at rest has about one such atom per 30 Å²."], "members": [{"member": "a rearranged form of amorphous Al₂O₃ with F", "note": "Its highest Al, which is bonded to 3 O and 1 F, lies 0.9 Å above that layer, and its highest atom of any kind 2.3 Å.", "r²SCAN": -0.21}, {"member": "bare amorphous Al₂O₃", "note": "Its highest Al, which is bonded to 3 O, lies 0.8 Å above that layer, and its highest atom of any kind 1.3 Å.", "r²SCAN": -0.96}]}, {"quantity": "the greatest kinetic energy of any of the slab's atoms, in eV", "methods_and_checks": ["Each value is from one trajectory of a neutral atom into a slab at rest, by Born–Oppenheimer dynamics in VASP in the functional that is named. It hasn't been checked against measurements."], "members": [{"member": "a rearranged form of amorphous Al₂O₃ with F", "r²SCAN": 0.16}, {"member": "bare amorphous Al₂O₃", "r²SCAN": 0.38}]}, {"quantity": "the potential energy at the step with the greatest force on the projectile, in eV", "methods_and_checks": ["Single points in VASP on structures from one r²SCAN trajectory for each member, counted from the slab at rest and the projectile far away. All the methods share those structures, and what an impact leaves is partly chance, so their agreement doesn't make a jump between members a trend. No such energy has been checked against a measurement."], "members": [{"member": "a rearranged form of amorphous Al₂O₃ with F", "r²SCAN": 2.6, "r²SCAN+rVV10": 2.52, "PBEsol": 2.04, "RPBE": 2.63}, {"member": "bare amorphous Al₂O₃", "r²SCAN": 4.17, "r²SCAN+rVV10": 4.13, "PBEsol": 3.97, "RPBE": 4.39}], "agreement": {"margin": 0.2, "all methods": {"on_each_member's_sign": {"agree": 2, "disagree": 0}, "on_each_pair's_order": {"agree": 1, "disagree": 0}}, "r²SCAN+rVV10 against r²SCAN": {"on_each_member's_sign": {"agree": 2, "disagree": 0}, "on_each_pair's_order": {"agree": 1, "disagree": 0}, "mean_difference": -0.06, "mean_absolute_difference_as_percent_of_the_mean_size": 1.8, "mean_absolute_difference_in_changes_between_members_as_percent_of_their_mean_size": 2.5}, "PBEsol against r²SCAN": {"on_each_member's_sign": {"agree": 2, "disagree": 0}, "on_each_pair's_order": {"agree": 1, "disagree": 0}, "mean_difference": -0.38, "mean_absolute_difference_as_percent_of_the_mean_size": 11.2, "mean_absolute_difference_in_changes_between_members_as_percent_of_their_mean_size": 22.9}, "RPBE against r²SCAN": {"on_each_member's_sign": {"agree": 2, "disagree": 0}, "on_each_pair's_order": {"agree": 1, "disagree": 0}, "mean_difference": 0.125, "mean_absolute_difference_as_percent_of_the_mean_size": 3.7, "mean_absolute_difference_in_changes_between_members_as_percent_of_their_mean_size": 12.1}}}]}